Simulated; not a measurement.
{"formula": "Sc4AgAl3", "space_group": "I4/mmm", "property": "magnetic ground state among collinear orders", "method": {"name": "r²SCAN", "program": "dft", "known_error": "On metals with no moment on V to Ni or in an f shell in our tests, it told rightly whether a magnet has a net moment or is an antiferromagnet in 4 of 7, gave moments to 7 of 18 that have no magnetic order, and made weak magnets' moments several times too large. Its competing phases and elements may have used any of our builds. Put on one zero, their energies agreed within 0.13 meV per atom in nine of ten, but about one magnetic run in fifty ended in another state."}, "structure": {"cell": {"a": 4.788, "c": 13.689}, "sites": [["Sc", "8g", 0, 0.5, 0.125], ["Ag", "2a", 0, 0, 0], ["Al", "2b", 0, 0, 0.5], ["Al", "4e", 0, 0, 0.2493]], "relaxed_in": "r²SCAN", "starting_structure": "a guess, made by putting other elements into another crystal's structure, and relaxing or resizing it with learned potentials"}, "values": {"magnetic_order": "none", "kind_of_order_is_decided_in_this_method": true, "net_moment_μB_per_formula_unit": 0.0}, "ground_state": {"method": "r²SCAN", "program": "dft", "energy_above_hull_meV_per_atom": 9}, "notes_on_the_results": {"notes": ["No lower state came from starting with parallel or opposed spins."]}}